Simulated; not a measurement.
{"material": "P3₁21 AlPO₄(0001) on P4/mmm Ca₃BN₃(110)", "family": "junctions of semiconductors and insulators", "design": {"substrate": "Ca3BN3", "film": "AlPO4", "fit": 1}, "method": "One abrupt interface between two stoichiometric slabs in vacuum, at 0 K, with the film strained to the substrate. Indices are on the axes of each space group's standard setting. Each crystal was relaxed beforehand in r²SCAN+rVV10 in VASP. The learned potential PET-MAD ranked its faces and endings, and with D3 chose the arrangement, and but for magnetic metals and some other magnets set the film's thinning and inner displacements and each slab's far face, which DFT holds as they are. r²SCAN+rVV10 in our DFT code (PAW, 480 eV, dipole correction) relaxed up to 6 Å on each side of the interface, and the same atoms of each slab alone, for up to three pairs of endings. The values are those of the pair with the highest work of separation less the cost of its two cuts, which is the potential's less what the bare slabs gain in DFT. Band edges are those of the unstrained bulk crystals in HSE06, plus any spin–orbit shift from r²SCAN in VASP, lined up by the atoms' potentials in each slab's middle, and followed to the interface along any field there.", "check_against_measurements": {"summary": "The valence offsets were compared with published measurements on 103 pairs, whatever face was measured, and the conduction offsets on 40, many of them derived from measured gaps. They were 0.91 and 0.93 eV off (root mean square). Half of the valence offsets were within 0.38 eV, but 19 missed by over 1 eV, and the worst by 3.9 eV. Sorted afterwards, those with a face that is said to be made neutral by a partly filled plane, or with a warning of a field, did no better than predicting no change, and those with a gap of over 6 eV were about 1.2 eV off. The work and the dipole are unchecked. About a fifth of the library was added after this comparison: most of its magnets, ordered alloys and semimetals, every crystal of over 24 atoms, and those with Pr, Nd or a noble gas.", "properties": {"valence offset": {"bar": "missed, with a mean error in a change of 0.92 eV, against a bar of 0.35 and 1.76 for predicting no change", "least_change_taken_as_resolved": "0.95 eV"}, "conduction offset": {"bar": "missed, with a mean error in a change of 0.70 eV, against a bar of 0.35 and 1.42 for predicting no change", "least_change_taken_as_resolved": "0.95 eV"}}}, "warnings": ["Nothing tests how far the two crystals would react in time, or whether this interface could be grown. Other faces, endings or oxygen contents can give very different values."], "caution": "Some of these results are doubtful; see the notes after them.", "substrate": {"formula": "Ca3BN3", "space_group": "P4/mmm", "lattice_lengths_A": [3.545, 3.545, 8.099], "face": "(110)", "cells_in_the_ending": 1, "outer_planes_before_relaxing": "Ca₃BN₃, Ca₃BN₃ at 2.5 Å", "on_the_relaxed_bare_face": "each element's outermost atom lies at a depth of 0.0 Å for Ca, 0.0 Å for B and 0.1 Å for N", "hse06_gap_eV": 1.29, "r2scan_rvv10_gap_without_spin_orbit_coupling_eV": 0.79, "spin_orbit_coupling_included": false, "bare_ionisation_energy_eV": 2.98, "bare_electron_affinity_eV": 1.69}, "film": {"formula": "AlPO4", "space_group": "P3_121", "lattice_lengths_A": [4.892, 4.892, 10.883], "face": "(0001)", "cells_in_the_ending": 2, "outer_planes_before_relaxing": "Al, O₂ at 0.7 Å, O₂ at 1.3 Å, P₂ at 1.8 Å", "on_the_relaxed_bare_face": "each element's outermost atom lies at a depth of 0.0 Å for O, 1.2 Å for P and 1.3 Å for Al", "note": "The lattice lengths are the unstrained crystal's, and the bare levels the strained film's.", "hse06_gap_eV": 7.84, "r2scan_rvv10_gap_without_spin_orbit_coupling_eV": 6.56, "spin_orbit_coupling_included": false, "bare_ionisation_energy_eV": 10.5, "bare_electron_affinity_eV": 2.66}, "fit": "2 cells of AlPO₄(0001) on 1 of Ca₃BN₃(110), with [2-1-10] along [1-10], in 40.6 Å² and 135 atoms; the film is strained by +2.5% and −4.4% in the plane and +0.2% along its normal", "values": {"valence_offset_eV": -5.3, "conduction_offset_eV": 1.25, "work_of_separation_J_per_m2": 2.38, "shortest_distance_across_A": 1.78, "interface_dipole_eV": 2.23, "alignment": "straddling (type I), with the lower conduction edge in Ca₃BN₃ and the higher valence edge in Ca₃BN₃"}, "standard_errors": {}, "definitions": {"valence_offset_eV": "The film's valence edge less the substrate's.", "conduction_offset_eV": "The film's conduction edge less the substrate's.", "work_of_separation_J_per_m2": "The energy to part the interface into two relaxed slabs, with the film still strained.", "shortest_distance_across_A": "The shortest distance between an atom of the substrate and one of the film.", "interface_dipole_eV": "How far joining raises the film's levels against the substrate's, from where a common vacuum level puts them."}, "search": ["the learned potential PET-MAD, with D3's dispersion, relaxed 32 placings, and has a work of separation of 2.48 J/m² for this one", "Ca₃BN₃ ends, before relaxing and in one cell of its face, in Ca₃BN₃, Ca₃BN₃ at 2.5 Å", "AlPO₄(0001) is made neutral by a partly filled outer plane, and ends, before relaxing and in 2 cells of its face, in Al, O₂ at 0.7 Å, O₂ at 1.3 Å, P₂ at 1.8 Å", "AlPO₄ is chiral, and the search may have laid it in either hand"], "other_endings": [], "bonding": "shortest distance across 1.78 Å (Al–N, the film's atom first); contacts within 1.17 times their covalent radii and 0.7 Å of both atoms' shortest: Al–N 2.5 per nm² at 1.78 Å, O–Ca 12.3 per nm² at 2.23–2.72 Å, P–Ca 2.5 per nm² at 3.10 Å", "structure": {"cell_A": [[5.013, 0.0, 0.0], [0.0, 8.099, 0.0], [0.0, 0.0, 56.0]], "symbols": "Ca Ca Ca B N N N Ca Ca Ca B N N N Ca Ca Ca B N N N Ca Ca Ca B N N N Ca Ca Ca B N N N Ca Ca Ca B N N N Ca Ca Ca B N N N Ca Ca Ca B N N N Ca Ca Ca B N N N Al O O O O P P O O O O Al Al O O O O P P O O O O Al Al O O O O P P O O O O Al Al O O O O P P O O O O Al Al O O O O P P O O O O Al Al O O O O P P O O O O Al", "substrate_atoms": 63, "positions_from_the_learned_potential_A": [[0.0, 8.1, 6.73], [2.51, 2.19, 6.6], [2.51, 5.9, 6.6], [5.01, 4.04, 6.61], [2.5, 8.09, 6.71], [5.01, 2.69, 6.65], [0.0, 5.39, 6.66], [2.51, 8.1, 9.16], [0.0, 2.27, 9.11], [0.0, 5.83, 9.11], [2.51, 4.05, 9.11], [0.0, 8.1, 9.12], [2.5, 2.71, 9.12], [2.51, 5.39, 9.12], [0.0, 0.0, 11.62], [2.51, 2.25, 11.62], [2.51, 5.85, 11.62], [0.0, 4.05, 11.62], [2.51, 0.0, 11.62], [0.0, 2.7, 11.62], [0.0, 5.4, 11.62], [2.51, 0.0, 14.13], [0.0, 2.25, 14.13], [0.0, 5.85, 14.13], [2.51, 4.05, 14.13], [0.0, 0.0, 14.13], [2.51, 2.7, 14.13], [2.51, 5.4, 14.13], [0.0, 0.0, 16.63], [2.51, 2.25, 16.63], [2.51, 5.85, 16.63], [0.0, 4.05, 16.63], [2.51, 0.0, 16.63], [0.0, 2.7, 16.63], [0.0, 5.4, 16.63], [2.51, 0.0, 19.14], [0.0, 2.25, 19.14], [0.0, 5.85, 19.14], [2.51, 4.05, 19.14], [0.0, 0.0, 19.14], [2.51, 2.7, 19.14], [2.51, 5.4, 19.14], [0.0, 0.0, 21.65], [2.51, 2.25, 21.65], [2.51, 5.85, 21.65], [0.0, 4.05, 21.65], [2.51, 0.0, 21.65], [0.0, 2.7, 21.65], [0.0, 5.4, 21.65], [2.52, 8.05, 24.12], [0.01, 2.27, 24.19], [4.99, 5.8, 24.09], [2.5, 4.1, 24.14], [0.03, 8.09, 24.2], [2.51, 2.75, 24.17], [2.48, 5.45, 24.07], [0.05, 8.05, 26.64], [2.52, 2.32, 26.72], [2.33, 5.67, 26.82], [5.0, 3.7, 26.49], [2.6, 8.0, 27.04], [0.02, 2.36, 26.58], [4.95, 5.0, 26.19], [0.19, 4.81, 48.01], [0.24, 3.31, 49.03], [2.88, 7.21, 49.4], [4.93, 0.96, 47.85], [1.87, 5.3, 48.05], [0.4, 2.36, 47.81], [2.68, 6.66, 48.07], [1.82, 2.5, 47.26], [4.22, 6.25, 47.46], [4.55, 3.44, 46.83], [2.02, 7.49, 46.95], [2.89, 3.26, 46.12], [0.33, 7.5, 46.4], [2.23, 4.69, 45.42], [4.69, 0.65, 45.39], [2.95, 2.28, 44.72], [0.47, 6.31, 44.97], [1.3, 5.2, 44.31], [3.81, 1.12, 44.26], [0.35, 4.1, 43.78], [2.86, 0.05, 43.78], [4.68, 1.55, 43.1], [2.17, 5.6, 43.1], [0.3, 3.01, 42.42], [2.81, 7.06, 42.42], [1.9, 2.8, 41.74], [4.4, 6.85, 41.74], [4.21, 3.56, 41.17], [1.71, 7.61, 41.17], [2.79, 3.37, 40.65], [0.29, 7.42, 40.65], [2.24, 4.71, 40.18], [4.74, 0.66, 40.18], [2.79, 2.43, 39.44], [0.28, 6.48, 39.44], [1.28, 5.22, 38.81], [3.79, 1.17, 38.81], [0.28, 3.97, 38.15], [2.78, 8.02, 38.15], [4.8, 1.66, 37.47], [2.29, 5.71, 37.47], [0.3, 3.0, 36.97], [2.81, 7.05, 36.97], [1.72, 2.79, 36.44], [4.22, 6.83, 36.44], [4.4, 3.55, 35.88], [1.89, 7.6, 35.88], [2.8, 3.37, 35.2], [0.3, 7.42, 35.2], [2.13, 4.82, 34.53], [4.64, 0.77, 34.53], [2.86, 2.32, 33.81], [0.35, 6.36, 33.81], [1.23, 5.2, 33.37], [3.79, 1.19, 33.35], [0.3, 4.08, 32.93], [2.93, 0.03, 32.83], [4.67, 1.61, 32.16], [2.11, 5.58, 32.18], [4.86, 3.22, 31.48], [2.98, 6.92, 31.6], [0.95, 3.52, 30.2], [4.59, 6.52, 30.96], [3.35, 3.63, 30.74], [1.88, 7.49, 30.19], [2.35, 3.32, 29.63], [0.36, 7.05, 29.74], [2.6, 4.12, 28.37], [4.59, 0.23, 29.32], [2.45, 1.85, 29.19], [0.54, 6.16, 28.57], [2.86, 0.24, 28.76]], "relaxed_positions_A": [[0.0, 8.1, 6.73], [2.51, 2.19, 6.6], [2.51, 5.9, 6.6], [5.01, 4.04, 6.61], [2.5, 8.09, 6.71], [5.01, 2.69, 6.65], [0.0, 5.39, 6.66], [2.51, 8.1, 9.16], [0.0, 2.27, 9.11], [0.0, 5.83, 9.11], [2.51, 4.05, 9.11], [0.0, 8.1, 9.12], [2.5, 2.71, 9.12], [2.51, 5.39, 9.12], [0.0, 0.0, 11.62], [2.51, 2.25, 11.62], [2.51, 5.85, 11.62], [0.0, 4.05, 11.62], [2.51, 0.0, 11.62], [0.0, 2.7, 11.62], [0.0, 5.4, 11.62], [2.51, 0.0, 14.13], [0.0, 2.25, 14.13], [0.0, 5.85, 14.13], [2.51, 4.05, 14.13], [0.0, 0.0, 14.13], [2.51, 2.7, 14.13], [2.51, 5.4, 14.13], [0.0, 0.0, 16.63], [2.51, 2.25, 16.63], [2.51, 5.85, 16.63], [0.0, 4.05, 16.63], [2.51, 0.0, 16.63], [0.0, 2.7, 16.63], [0.0, 5.4, 16.63], [2.51, 0.0, 19.14], [0.0, 2.25, 19.14], [0.0, 5.85, 19.14], [2.51, 4.05, 19.14], [0.0, 0.0, 19.14], [2.51, 2.7, 19.14], [2.51, 5.4, 19.14], [0.0, 0.0, 21.65], [2.51, 2.25, 21.65], [2.51, 5.85, 21.65], [0.0, 4.05, 21.65], [2.51, 0.0, 21.65], [0.0, 2.7, 21.65], [0.0, 5.4, 21.65], [2.51, 8.05, 24.11], [0.01, 2.27, 24.19], [4.98, 5.8, 24.09], [2.5, 4.08, 24.13], [0.02, 8.09, 24.24], [2.51, 2.73, 24.17], [2.47, 5.43, 24.07], [0.05, 8.05, 26.63], [2.52, 2.31, 26.72], [2.35, 5.66, 26.8], [4.99, 3.72, 26.51], [2.58, 8.0, 27.06], [0.02, 2.38, 26.61], [4.93, 5.02, 26.22], [0.16, 4.82, 48.05], [0.22, 3.33, 49.06], [2.85, 7.23, 49.43], [4.9, 0.97, 47.88], [1.85, 5.32, 48.08], [0.37, 2.37, 47.84], [2.65, 6.67, 48.1], [1.8, 2.51, 47.3], [4.2, 6.26, 47.5], [4.52, 3.45, 46.86], [2.0, 7.5, 46.98], [2.86, 3.28, 46.15], [0.3, 7.51, 46.43], [2.21, 4.71, 45.45], [4.67, 0.66, 45.43], [2.92, 2.29, 44.75], [0.45, 6.32, 45.0], [1.27, 5.21, 44.34], [3.78, 1.13, 44.29], [0.33, 4.11, 43.81], [2.83, 0.06, 43.81], [4.66, 1.57, 43.13], [2.15, 5.62, 43.13], [0.28, 3.03, 42.45], [2.78, 7.07, 42.45], [1.87, 2.81, 41.77], [4.38, 6.86, 41.77], [4.19, 3.57, 41.21], [1.68, 7.62, 41.21], [2.77, 3.38, 40.68], [0.26, 7.43, 40.68], [2.21, 4.73, 40.21], [4.72, 0.68, 40.21], [2.76, 2.44, 39.48], [0.26, 6.49, 39.48], [1.26, 5.23, 38.84], [3.76, 1.18, 38.84], [0.25, 3.99, 38.18], [2.76, 8.04, 38.18], [4.77, 1.67, 37.51], [2.27, 5.72, 37.51], [0.28, 3.01, 37.0], [2.78, 7.06, 37.0], [1.69, 2.8, 36.47], [4.2, 6.85, 36.47], [4.37, 3.57, 35.91], [1.86, 7.62, 35.91], [2.78, 3.38, 35.23], [0.27, 7.43, 35.23], [2.11, 4.83, 34.57], [4.62, 0.78, 34.57], [2.84, 2.33, 33.84], [0.33, 6.38, 33.84], [1.21, 5.22, 33.39], [3.77, 1.2, 33.37], [0.29, 4.09, 32.95], [2.91, 0.04, 32.87], [4.65, 1.64, 32.19], [2.11, 5.6, 32.22], [4.86, 3.24, 31.49], [2.98, 6.94, 31.61], [0.98, 3.48, 30.24], [4.6, 6.55, 31.03], [3.37, 3.69, 30.75], [1.9, 7.48, 30.21], [2.38, 3.32, 29.64], [0.37, 7.02, 29.77], [2.59, 4.09, 28.37], [4.62, 0.18, 29.31], [2.52, 1.84, 29.26], [0.55, 6.06, 28.67], [2.87, 0.23, 28.78]], "largest_force_eV_per_A": 0.065}, "notes_on_the_results": {"warnings": ["AlPO₄'s bare levels, and so the dipole, are those of its partly filled plane, and may be far from a real surface's. So may the line-up, where the crystals hardly bond.", "The joined cell has rearranged, moving an atom of Al in AlPO₄ by 1.6 Å, and another search could end elsewhere.", "Alone, the slab of AlPO₄ has rearranged, moving an atom of Al by 2.0 Å. Its bare levels are that slab's, and the work is measured against it."]}, "run_times": ["structure search with the learned potential PET-MAD and D3 (135 atoms): 597 s on 16 vCPUs (AMD EPYC).", "r²SCAN+rVV10 potentials and edges of a bulk crystal in our DFT code, 2 runs (7 to 18 atoms): 4 to 5 s each on 16 vCPUs (AMD EPYC).", "HSE06 band edges of a bulk crystal in our DFT code, 2 runs (7 to 18 atoms): 13 to 16 s each on 16 vCPUs (AMD EPYC, Intel Xeon).", "r²SCAN+rVV10 relaxation of a slab in our DFT code, 3 runs (63 to 135 atoms): 39 to 645 s each on 16 vCPUs (AMD EPYC, Intel Xeon).", "r²SCAN+rVV10 single point of a slab in our DFT code, 3 runs (63 to 135 atoms): 23 to 229 s each on 16 vCPUs (AMD EPYC, Intel Xeon)."]}